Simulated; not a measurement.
{"material": "amorphous Si₄₈Sr₄₀Ta₁₂ oxynitride with 14% N", "family": "silicate, aluminate and oxynitride glasses", "design": {"Al": 0, "Mg": 0, "Sr": 40, "La": 0, "Y": 0, "Sc": 0, "Ta": 12, "Ti": 0, "nitrogen": 14}, "nominal_atomic_percent": {"Si": 18.81, "Sr": 15.68, "Ta": 4.7, "O": 52.29, "N": 8.51}, "method": "One small cell of this glass, which a learned potential quenched from the melt. r²SCAN in the DFT code relaxed the atoms without spin, in a cell whose volume the potential had set, and HSE06 was run on the result. A gap lies between a cell's highest filled and lowest empty levels at Γ, so tail and defect states count. The formation energy is from the elements' crystals and O₂ and N₂ molecules, with no correction. The quench is many orders of magnitude faster than any real melt's, and the glass has no hydrogen or pores, so a deposited film may be denser or lighter. This composition may crystallise, unmix or lose nitrogen when it is really melted.", "check_against_measurements": "None of these values has been checked against measurements.", "atoms_in_the_cell": {"N": 8, "O": 43, "Si": 16, "Sr": 13, "Ta": 4}, "shows_crystalline_order": false, "formation_energy_ev_per_atom": -2.775, "r2scan_gap_ev": 2.91, "hse06_gap_ev": 3.901, "relaxation": {"converged": true, "steps": 11, "energy_change_ev": -0.218, "largest_force_left_ev_per_angstrom": 0.031}, "structure_from_the_learned_potential": {"cubic_cell_side_angstrom": 10.794, "positions_angstrom": {"N": [[5.205, 7.156, 9.449], [3.227, 1.3, 1.074], [3.468, 4.067, 0.775], [4.991, 0.241, 3.126], [5.418, 5.908, 1.205], [9.135, 10.649, 8.068], [8.923, 9.76, 0.034], [4.205, 5.701, 3.461]], "O": [[9.739, 5.639, 7.919], [9.923, 9.545, 2.218], [10.172, 8.545, 6.436], [9.236, 2.922, 3.984], [6.693, 6.531, 7.204], [9.043, 2.631, 9.093], [5.367, 3.0, 7.028], [0.345, 8.056, 0.318], [10.329, 5.87, 4.031], [3.027, 9.925, 10.28], [1.694, 8.955, 5.121], [8.632, 1.061, 1.827], [2.28, 9.788, 2.24], [4.06, 2.524, 9.338], [5.45, 8.787, 7.228], [1.555, 2.443, 10.2], [0.068, 3.993, 5.978], [8.43, 2.18, 6.57], [7.935, 6.498, 2.871], [6.962, 0.355, 9.643], [7.164, 9.587, 2.3], [9.772, 0.193, 5.409], [7.127, 5.108, 10.05], [9.182, 4.279, 1.523], [4.81, 8.32, 2.288], [1.062, 1.898, 4.37], [5.782, 8.899, 4.533], [3.208, 1.265, 7.262], [6.716, 4.154, 3.337], [2.783, 6.701, 1.399], [10.789, 1.793, 7.328], [5.62, 0.268, 6.107], [1.285, 4.596, 2.288], [7.494, 8.566, 8.87], [8.317, 5.174, 5.431], [1.66, 8.787, 7.807], [1.059, 6.631, 6.212], [0.746, 10.751, 0.388], [7.771, 9.353, 6.033], [5.574, 2.469, 1.48], [2.839, 3.905, 7.19], [4.051, 2.736, 3.411], [1.246, 5.453, 10.476]], "Si": [[2.129, 5.113, 1.018], [5.666, 9.541, 2.977], [5.883, 6.032, 10.429], [8.086, 10.036, 9.364], [2.426, 10.565, 0.863], [10.497, 9.477, 0.629], [4.461, 1.535, 2.257], [3.873, 2.743, 7.614], [3.082, 2.638, 10.717], [6.169, 9.597, 5.974], [6.237, 7.677, 8.209], [1.055, 8.283, 6.419], [4.281, 6.803, 2.136], [9.233, 9.889, 6.487], [9.23, 1.599, 7.89], [8.486, 10.28, 1.669]], "Sr": [[6.287, 6.467, 4.823], [4.817, 0.042, 8.721], [7.596, 2.512, 0.223], [2.289, 4.291, 4.666], [9.541, 6.161, 10.583], [0.949, 7.898, 3.031], [6.51, 2.133, 4.924], [2.543, 7.571, 9.724], [0.81, 3.957, 8.491], [7.402, 4.297, 7.699], [2.973, 0.198, 4.833], [1.337, 0.272, 8.653], [0.129, 2.359, 1.86]], "Ta": [[5.028, 4.274, 2.387], [10.091, 5.693, 6.06], [10.282, 2.11, 5.326], [8.739, 4.914, 3.241]]}}, "structure_relaxed_by_dft": {"cubic_cell_side_angstrom": 10.794, "positions_angstrom": {"N": [[5.266, 7.223, 9.439], [3.194, 1.302, 1.1], [3.464, 4.059, 0.781], [4.999, 0.224, 3.102], [5.433, 5.937, 1.192], [9.106, 10.702, 8.052], [8.926, 9.796, 0.033], [4.219, 5.647, 3.441]], "O": [[9.689, 5.567, 7.866], [9.899, 9.539, 2.229], [10.132, 8.59, 6.472], [9.32, 2.903, 3.971], [6.735, 6.565, 7.156], [9.049, 2.621, 9.125], [5.338, 2.995, 7.023], [0.337, 8.057, 0.343], [10.284, 5.882, 4.004], [3.015, 9.919, 10.327], [1.667, 8.994, 5.184], [8.551, 1.036, 1.88], [2.267, 9.784, 2.294], [4.066, 2.483, 9.356], [5.47, 8.82, 7.217], [1.556, 2.458, 10.198], [0.119, 3.969, 5.94], [8.451, 2.246, 6.567], [7.97, 6.515, 2.767], [6.95, 0.363, 9.666], [7.141, 9.512, 2.283], [9.789, 0.203, 5.392], [7.17, 5.172, 10.061], [9.238, 4.28, 1.495], [4.758, 8.301, 2.32], [1.122, 1.889, 4.383], [5.76, 8.884, 4.532], [3.189, 1.243, 7.28], [6.76, 4.168, 3.25], [2.78, 6.682, 1.421], [0.009, 1.806, 7.32], [5.549, 0.287, 6.046], [1.317, 4.567, 2.34], [7.537, 8.601, 8.814], [8.305, 5.12, 5.374], [1.609, 8.738, 7.869], [0.955, 6.661, 6.184], [0.742, 10.746, 0.426], [7.747, 9.45, 5.986], [5.571, 2.452, 1.46], [2.831, 3.893, 7.236], [4.093, 2.73, 3.408], [1.228, 5.428, 10.52]], "Si": [[2.117, 5.095, 1.058], [5.653, 9.516, 2.974], [5.947, 6.12, 10.437], [8.086, 10.069, 9.358], [2.413, 10.547, 0.911], [10.489, 9.474, 0.652], [4.459, 1.526, 2.252], [3.856, 2.718, 7.63], [3.082, 2.623, 10.716], [6.14, 9.637, 5.948], [6.287, 7.705, 8.166], [0.999, 8.292, 6.456], [4.276, 6.775, 2.138], [9.211, 9.928, 6.482], [9.239, 1.652, 7.875], [8.459, 10.258, 1.691]], "Sr": [[6.338, 6.466, 4.759], [4.813, 0.014, 8.751], [7.62, 2.502, 0.253], [2.356, 4.238, 4.676], [9.574, 6.139, 10.574], [0.938, 7.9, 3.098], [6.549, 2.131, 4.906], [2.536, 7.57, 9.783], [0.802, 3.96, 8.498], [7.359, 4.305, 7.729], [2.994, 0.175, 4.855], [1.317, 0.268, 8.691], [0.161, 2.364, 1.863]], "Ta": [[5.04, 4.256, 2.298], [10.06, 5.615, 6.017], [10.323, 2.086, 5.302], [8.733, 4.949, 3.188]]}}, "run_times": ["a learned potential's quench at 7 K/ps in LAMMPS, 4 melts to a run, 4 runs (399 to 403 atoms): 2,641 to 2,689 s each on 4 vCPUs (AMD EPYC).", "a learned potential's quench of 6 small cells in LAMMPS (81 atoms): 314 s on 4 vCPUs (AMD EPYC).", "r²SCAN relaxation, 6 runs (77 to 84 atoms): 45 to 109 s each on 16 vCPUs (Intel Xeon).", "r²SCAN single point, 6 runs (77 to 84 atoms): 6 to 13 s each on 16 vCPUs (Intel Xeon).", "HSE06 single point, 6 runs (77 to 84 atoms): 13 to 25 s each on 16 vCPUs (AMD EPYC, Intel Xeon)."]}